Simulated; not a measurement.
{"series": "Thermal ALD from Ir(C2H4)2(acac) and CH3OH", "what_changes": "the film or its face", "about": "These values are gathered from the members' own records, and the series may have further members that aren't given here. A pair of members is compared in the methods that have both. The methods disagree on it if two put it in opposite orders, each by more than any stated margin, and it's otherwise too close to tell if one is within that margin. Signs are counted likewise. A percentage is null where the mean size is within the margin. Agreement between methods doesn't show that they're right.", "quantities": [{"quantity": "the lowest temperature at which one dose of the precursor by itself leaves a C atom a nm² in broken ligands, in K", "methods_and_checks": ["Our own mean-field simulations of thermal ALD on one face of the film, every 25 °C from 50 to 650 °C, with rate constants from plane-wave DFT: rev-vdW-DF2's structures and vibrations, and each functional's single points. Doses are 10 Pa of the precursor for 2 s and 100 Pa of each co-reactant for 10 s. optB88-vdW is close kin to rev-vdW-DF2, and RPBE has no dispersion, which can give a molecule a false barrier to landing. The model has only the film's own surface and buries free carbon only where a quantity says so, so it can miss the decomposition that ends a real window. It assumes that by-products never return, so that an uphill cycle can run, that a dose of Si or B limits itself, and that just one layer of a compound film can react in a cycle, and mixes freely. It also assumes that H and a co-reactant's own species don't crowd the precursor's, though in DFT's layers they do. Many windows rest on that, so a note gives rev-vdW-DF2's value with shared crowding where it differs. Each cycle has its own list of steps, whose choice can change a carbon-bearing precursor's growth hundreds of times, and decide whether there is any. A full layer can jam, since a step's products need their whole size in it, which can give a false lack of growth. Growth can be very sensitive to those sizes: making one residue 7% smaller cut one cycle's a hundredfold, and giving fragments that differ only in H their own sizes, in place of one, moved some onsets by over 200 K, in several functionals alike. Growth counts as the film's where it's near its composition, the precursor doesn't go on depositing with its residues, and no one foreign solid stays favoured, with over one atom a nm² of its foreign elements on the face, through all the doses (in unlimited growth, the precursor's) of the last cycle, or of most of the last ones where they swing. One usually is after some dose, so a real film may be impure. Growth doesn't count as self-limited where a longer dose of the precursor, or of a co-reactant with Al or Zn, was found to raise the deposit steeply, to several layers. All four functionals put every checked deposition from a halide, a carbonyl or RuO4 too far uphill, by about half of its enthalpy's mean size, so a lack of growth, or etching, may be false even where they agree. This model missed our pass mark against published processes (70% of each outcome right, and temperatures within 50 K, better than guessing their median and 75% in order). So did an earlier version, whose cases guided its changes. It ran at its own doses, on flat faces, and is fitted to no case, but wasn't built blind to any. Growth counted, self-limited or not, at any temperature that the paper tried, unless one foreign solid stayed favoured. The figures are rev-vdW-DF2's. Its new cases are too few for a pass. Of 6 processes that grew the metal, it grew it in 3, but all of those are just old cases with one more dose. In 6 that grew an oxide or a nitride, it grew no metal, but nothing else either. For 7 precursors, its temperatures of decomposition were a mean 219 K from the published ones (42% of the absolute temperature; +162 K with its sign), or 120 K (23%; +40 K) if their carbon can become graphite, against 85 K for guessing their median. Many of the published ones are only upper bounds, and one is disputed. On the old cases, which are no test of the changes, it grew the metal in 19 of the 24 that did (RPBE in 4, and rev-vdW-DF2 in 2 if every adsorbate crowds every other), and wrongly in 3 of the 11 that didn't. It was off by 78 K (16%; +58 K) in 18 lowest reported temperatures of growth, against 47 K for guessing, and by 267 K (50%; +255 K) in 8 of decomposition, or 126 K (24%; +37 K) with graphite, against 86 K. Temperatures outside 50 to 650 °C count as those ends, and without graphite 9 of the 15 precursors didn't decompose below 650 °C. Most of the processes that grew the metal burn the ligands of Ru, Rh or Ir, and none confirms the model's growth from a chloride, or of a silicide or an aluminide. The model also missed our pass mark on published processes for Co, Cu, Ni, Pt, W and four nitrides, with no silicide or aluminide among them. They were listed beforehand, but the model was then changed after runs on closely related cycles, and a few weren't calculated. In rev-vdW-DF2 it grew the metal in 13 of 15 that did (7 if every adsorbate crowds every other, and 4 in RPBE), though two of those were only a Cu precursor's own decomposition. The count stayed at 13 until more of nitrogen's steps were added, which made it 14, but that came after these results had been seen, so the gain is no test. It grew the metal in just 2 of 12 more that had been set aside as poorer tests. It grew a conducting nitride in 2 of 10 that did, and only from 450 °C. Of 28 that gave an oxide, another nitride or nothing, it wrongly grew the conductor in 11 (4 with that crowding), and nothing in 14. With O₂ or O₃ as the only co-reactant, all 12 processes of Co, Cu, Ni and W really gave oxides, but it gave the metal in 7. It was off by a mean 122 K (23% of the absolute temperature; +89 K with its sign) in 11 lowest reported temperatures of growth, most of all on the nitrides, against 79 K for guessing their median. In 11 temperatures of decomposition, many only bounds and none on Cu or Ni, it was off by 264 K (51%; +264 K), or 135 K (26%; +84 K) with graphite, against 66 K. Those figures count as 650 °C the 2 that didn't grow below that, and the 7 that didn't decompose (1 with graphite)."], "members": [{"member": "Ir(100)", "note": "Perhaps lower in rev-vdW-DF2, r²SCAN+rVV10, optB88-vdW and RPBE. As the precursor lands, a ligand already lets go of much of its hold on the metal, so its binding includes that, and its first barriers aren't those of the whole molecule. Whether a search finds such a form is partly chance, and can make similar precursors' binding differ by over 2 eV. The precursor's carbon has no sink in the model's main runs, so any that stays shuts the face, and limits the growth by assumption. A lack of deposition by the precursor alone, or a window's upper end, is therefore no sign that it's stable. In the other limit, if its carbon can also become graphite with no barrier, which may be too easy, the precursor alone first goes on depositing at 175 °C in rev-vdW-DF2. Only bare C atoms and chains become graphite, so any other fragments can jam the face, and delay that by over 100 K.", "rev-vdW-DF2": 323.0, "r²SCAN+rVV10": 323.0, "optB88-vdW": 323.0, "RPBE": 323.0}, {"member": "Ir(111)", "note": "None up to 923 K in RPBE. Perhaps lower in rev-vdW-DF2, r²SCAN+rVV10 and optB88-vdW. The precursor's carbon has no sink in the model's main runs, so any that stays shuts the face, and limits the growth by assumption. A lack of deposition by the precursor alone, or a window's upper end, is therefore no sign that it's stable. In the other limit, if its carbon can also become graphite with no barrier, which may be too easy, the precursor alone first goes on depositing at 150 °C in rev-vdW-DF2. Only bare C atoms and chains become graphite, so any other fragments can jam the face, and delay that by over 100 K.", "rev-vdW-DF2": 323.0, "r²SCAN+rVV10": 323.0, "optB88-vdW": 323.0}, {"member": "Ir(211)", "note": "Perhaps lower in rev-vdW-DF2, r²SCAN+rVV10, optB88-vdW and RPBE. In the model all sites are alike, and each fragment and top has the best place that was found, so on this face every site can act as the step's edge, and the terraces have no paths of their own. The precursor's carbon has no sink in the model's main runs, so any that stays shuts the face, and limits the growth by assumption. A lack of deposition by the precursor alone, or a window's upper end, is therefore no sign that it's stable. In the other limit, if its carbon can also become graphite with no barrier, which may be too easy, the precursor alone first goes on depositing at 200 °C in rev-vdW-DF2. Only bare C atoms and chains become graphite, so any other fragments can jam the face, and delay that by over 100 K.", "rev-vdW-DF2": 323.0, "r²SCAN+rVV10": 323.0, "optB88-vdW": 323.0, "RPBE": 323.0}], "agreement": {"margin": 25.0, "all methods but RPBE": {"on_each_member's_sign": {"agree": 3, "disagree": 0}, "on_each_pair's_order": {"agree": 0, "disagree": 0, "too_close_to_tell": 3}}, "all methods": {"on_each_member's_sign": {"agree": 3, "disagree": 0}, "on_each_pair's_order": {"agree": 0, "disagree": 0, "too_close_to_tell": 3}}, "r²SCAN+rVV10 against rev-vdW-DF2": {"on_each_member's_sign": {"agree": 3, "disagree": 0}, "on_each_pair's_order": {"agree": 0, "disagree": 0, "too_close_to_tell": 3}, "mean_difference": 0.0, "mean_absolute_difference_as_percent_of_the_mean_size": 0.0, "mean_absolute_difference_in_changes_between_members_as_percent_of_their_mean_size": null}, "optB88-vdW against rev-vdW-DF2": {"on_each_member's_sign": {"agree": 3, "disagree": 0}, "on_each_pair's_order": {"agree": 0, "disagree": 0, "too_close_to_tell": 3}, "mean_difference": 0.0, "mean_absolute_difference_as_percent_of_the_mean_size": 0.0, "mean_absolute_difference_in_changes_between_members_as_percent_of_their_mean_size": null}, "RPBE against rev-vdW-DF2": {"on_each_member's_sign": {"agree": 2, "disagree": 0}, "on_each_pair's_order": {"agree": 0, "disagree": 0, "too_close_to_tell": 1}, "mean_difference": 0.0, "mean_absolute_difference_as_percent_of_the_mean_size": 0.0, "mean_absolute_difference_in_changes_between_members_as_percent_of_their_mean_size": null}}}, {"quantity": "the lowest temperature at which the precursor by itself goes on depositing if its carbon can also become graphite with no barrier, in K", "methods_and_checks": ["Our own mean-field simulations of thermal ALD on one face of the film, every 25 °C from 50 to 650 °C, with rate constants from plane-wave DFT: rev-vdW-DF2's structures and vibrations, and each functional's single points. Doses are 10 Pa of the precursor for 2 s and 100 Pa of each co-reactant for 10 s. optB88-vdW is close kin to rev-vdW-DF2, and RPBE has no dispersion, which can give a molecule a false barrier to landing. The model has only the film's own surface and buries free carbon only where a quantity says so, so it can miss the decomposition that ends a real window. It assumes that by-products never return, so that an uphill cycle can run, that a dose of Si or B limits itself, and that just one layer of a compound film can react in a cycle, and mixes freely. It also assumes that H and a co-reactant's own species don't crowd the precursor's, though in DFT's layers they do. Many windows rest on that, so a note gives rev-vdW-DF2's value with shared crowding where it differs. Each cycle has its own list of steps, whose choice can change a carbon-bearing precursor's growth hundreds of times, and decide whether there is any. A full layer can jam, since a step's products need their whole size in it, which can give a false lack of growth. Growth can be very sensitive to those sizes: making one residue 7% smaller cut one cycle's a hundredfold, and giving fragments that differ only in H their own sizes, in place of one, moved some onsets by over 200 K, in several functionals alike. Growth counts as the film's where it's near its composition, the precursor doesn't go on depositing with its residues, and no one foreign solid stays favoured, with over one atom a nm² of its foreign elements on the face, through all the doses (in unlimited growth, the precursor's) of the last cycle, or of most of the last ones where they swing. One usually is after some dose, so a real film may be impure. Growth doesn't count as self-limited where a longer dose of the precursor, or of a co-reactant with Al or Zn, was found to raise the deposit steeply, to several layers. All four functionals put every checked deposition from a halide, a carbonyl or RuO4 too far uphill, by about half of its enthalpy's mean size, so a lack of growth, or etching, may be false even where they agree. This model missed our pass mark against published processes (70% of each outcome right, and temperatures within 50 K, better than guessing their median and 75% in order). So did an earlier version, whose cases guided its changes. It ran at its own doses, on flat faces, and is fitted to no case, but wasn't built blind to any. Growth counted, self-limited or not, at any temperature that the paper tried, unless one foreign solid stayed favoured. The figures are rev-vdW-DF2's. Its new cases are too few for a pass. Of 6 processes that grew the metal, it grew it in 3, but all of those are just old cases with one more dose. In 6 that grew an oxide or a nitride, it grew no metal, but nothing else either. For 7 precursors, its temperatures of decomposition were a mean 219 K from the published ones (42% of the absolute temperature; +162 K with its sign), or 120 K (23%; +40 K) if their carbon can become graphite, against 85 K for guessing their median. Many of the published ones are only upper bounds, and one is disputed. On the old cases, which are no test of the changes, it grew the metal in 19 of the 24 that did (RPBE in 4, and rev-vdW-DF2 in 2 if every adsorbate crowds every other), and wrongly in 3 of the 11 that didn't. It was off by 78 K (16%; +58 K) in 18 lowest reported temperatures of growth, against 47 K for guessing, and by 267 K (50%; +255 K) in 8 of decomposition, or 126 K (24%; +37 K) with graphite, against 86 K. Temperatures outside 50 to 650 °C count as those ends, and without graphite 9 of the 15 precursors didn't decompose below 650 °C. Most of the processes that grew the metal burn the ligands of Ru, Rh or Ir, and none confirms the model's growth from a chloride, or of a silicide or an aluminide. The model also missed our pass mark on published processes for Co, Cu, Ni, Pt, W and four nitrides, with no silicide or aluminide among them. They were listed beforehand, but the model was then changed after runs on closely related cycles, and a few weren't calculated. In rev-vdW-DF2 it grew the metal in 13 of 15 that did (7 if every adsorbate crowds every other, and 4 in RPBE), though two of those were only a Cu precursor's own decomposition. The count stayed at 13 until more of nitrogen's steps were added, which made it 14, but that came after these results had been seen, so the gain is no test. It grew the metal in just 2 of 12 more that had been set aside as poorer tests. It grew a conducting nitride in 2 of 10 that did, and only from 450 °C. Of 28 that gave an oxide, another nitride or nothing, it wrongly grew the conductor in 11 (4 with that crowding), and nothing in 14. With O₂ or O₃ as the only co-reactant, all 12 processes of Co, Cu, Ni and W really gave oxides, but it gave the metal in 7. It was off by a mean 122 K (23% of the absolute temperature; +89 K with its sign) in 11 lowest reported temperatures of growth, most of all on the nitrides, against 79 K for guessing their median. In 11 temperatures of decomposition, many only bounds and none on Cu or Ni, it was off by 264 K (51%; +264 K), or 135 K (26%; +84 K) with graphite, against 66 K. Those figures count as 650 °C the 2 that didn't grow below that, and the 7 that didn't decompose (1 with graphite)."], "members": [{"member": "Ir(100)", "note": "No temperature can be given in RPBE. With shared crowding, 473 K. As the precursor lands, a ligand already lets go of much of its hold on the metal, so its binding includes that, and its first barriers aren't those of the whole molecule. Whether a search finds such a form is partly chance, and can make similar precursors' binding differ by over 2 eV. The precursor's carbon has no sink in the model's main runs, so any that stays shuts the face, and limits the growth by assumption. A lack of deposition by the precursor alone, or a window's upper end, is therefore no sign that it's stable. In the other limit, if its carbon can also become graphite with no barrier, which may be too easy, the precursor alone first goes on depositing at 175 °C in rev-vdW-DF2. Only bare C atoms and chains become graphite, so any other fragments can jam the face, and delay that by over 100 K.", "rev-vdW-DF2": 448.0, "r²SCAN+rVV10": 448.0, "optB88-vdW": 448.0}, {"member": "Ir(111)", "note": "No temperature can be given in RPBE. With shared crowding, 448 K. The precursor's carbon has no sink in the model's main runs, so any that stays shuts the face, and limits the growth by assumption. A lack of deposition by the precursor alone, or a window's upper end, is therefore no sign that it's stable. In the other limit, if its carbon can also become graphite with no barrier, which may be too easy, the precursor alone first goes on depositing at 150 °C in rev-vdW-DF2. Only bare C atoms and chains become graphite, so any other fragments can jam the face, and delay that by over 100 K.", "rev-vdW-DF2": 423.0, "r²SCAN+rVV10": 473.0, "optB88-vdW": 423.0}, {"member": "Ir(211)", "note": "In the model all sites are alike, and each fragment and top has the best place that was found, so on this face every site can act as the step's edge, and the terraces have no paths of their own. The precursor's carbon has no sink in the model's main runs, so any that stays shuts the face, and limits the growth by assumption. A lack of deposition by the precursor alone, or a window's upper end, is therefore no sign that it's stable. In the other limit, if its carbon can also become graphite with no barrier, which may be too easy, the precursor alone first goes on depositing at 200 °C in rev-vdW-DF2. Only bare C atoms and chains become graphite, so any other fragments can jam the face, and delay that by over 100 K.", "rev-vdW-DF2": 473.0, "r²SCAN+rVV10": 498.0, "optB88-vdW": 498.0, "RPBE": 573.0}], "agreement": {"margin": 25.0, "all methods but RPBE": {"on_each_member's_sign": {"agree": 3, "disagree": 0}, "on_each_pair's_order": {"agree": 0, "disagree": 0, "too_close_to_tell": 3}}, "all methods": {"on_each_member's_sign": {"agree": 3, "disagree": 0}, "on_each_pair's_order": {"agree": 0, "disagree": 0, "too_close_to_tell": 3}}, "r²SCAN+rVV10 against rev-vdW-DF2": {"on_each_member's_sign": {"agree": 3, "disagree": 0}, "on_each_pair's_order": {"agree": 0, "disagree": 0, "too_close_to_tell": 3}, "mean_difference": 25.0, "mean_absolute_difference_as_percent_of_the_mean_size": 5.6, "mean_absolute_difference_in_changes_between_members_as_percent_of_their_mean_size": 100.0}, "optB88-vdW against rev-vdW-DF2": {"on_each_member's_sign": {"agree": 3, "disagree": 0}, "on_each_pair's_order": {"agree": 1, "disagree": 0, "too_close_to_tell": 2}, "mean_difference": 8.33, "mean_absolute_difference_as_percent_of_the_mean_size": 1.9, "mean_absolute_difference_in_changes_between_members_as_percent_of_their_mean_size": 50.0}}}, {"quantity": "the width of the film's window of self-limited growth up to 400 °C, in K (25 for each temperature in it)", "methods_and_checks": ["Our own mean-field simulations of thermal ALD on one face of the film, every 25 °C from 50 to 650 °C, with rate constants from plane-wave DFT: rev-vdW-DF2's structures and vibrations, and each functional's single points. Doses are 10 Pa of the precursor for 2 s and 100 Pa of each co-reactant for 10 s. optB88-vdW is close kin to rev-vdW-DF2, and RPBE has no dispersion, which can give a molecule a false barrier to landing. The model has only the film's own surface and buries free carbon only where a quantity says so, so it can miss the decomposition that ends a real window. It assumes that by-products never return, so that an uphill cycle can run, that a dose of Si or B limits itself, and that just one layer of a compound film can react in a cycle, and mixes freely. It also assumes that H and a co-reactant's own species don't crowd the precursor's, though in DFT's layers they do. Many windows rest on that, so a note gives rev-vdW-DF2's value with shared crowding where it differs. Each cycle has its own list of steps, whose choice can change a carbon-bearing precursor's growth hundreds of times, and decide whether there is any. A full layer can jam, since a step's products need their whole size in it, which can give a false lack of growth. Growth can be very sensitive to those sizes: making one residue 7% smaller cut one cycle's a hundredfold, and giving fragments that differ only in H their own sizes, in place of one, moved some onsets by over 200 K, in several functionals alike. Growth counts as the film's where it's near its composition, the precursor doesn't go on depositing with its residues, and no one foreign solid stays favoured, with over one atom a nm² of its foreign elements on the face, through all the doses (in unlimited growth, the precursor's) of the last cycle, or of most of the last ones where they swing. One usually is after some dose, so a real film may be impure. Growth doesn't count as self-limited where a longer dose of the precursor, or of a co-reactant with Al or Zn, was found to raise the deposit steeply, to several layers. All four functionals put every checked deposition from a halide, a carbonyl or RuO4 too far uphill, by about half of its enthalpy's mean size, so a lack of growth, or etching, may be false even where they agree. This model missed our pass mark against published processes (70% of each outcome right, and temperatures within 50 K, better than guessing their median and 75% in order). So did an earlier version, whose cases guided its changes. It ran at its own doses, on flat faces, and is fitted to no case, but wasn't built blind to any. Growth counted, self-limited or not, at any temperature that the paper tried, unless one foreign solid stayed favoured. The figures are rev-vdW-DF2's. Its new cases are too few for a pass. Of 6 processes that grew the metal, it grew it in 3, but all of those are just old cases with one more dose. In 6 that grew an oxide or a nitride, it grew no metal, but nothing else either. For 7 precursors, its temperatures of decomposition were a mean 219 K from the published ones (42% of the absolute temperature; +162 K with its sign), or 120 K (23%; +40 K) if their carbon can become graphite, against 85 K for guessing their median. Many of the published ones are only upper bounds, and one is disputed. On the old cases, which are no test of the changes, it grew the metal in 19 of the 24 that did (RPBE in 4, and rev-vdW-DF2 in 2 if every adsorbate crowds every other), and wrongly in 3 of the 11 that didn't. It was off by 78 K (16%; +58 K) in 18 lowest reported temperatures of growth, against 47 K for guessing, and by 267 K (50%; +255 K) in 8 of decomposition, or 126 K (24%; +37 K) with graphite, against 86 K. Temperatures outside 50 to 650 °C count as those ends, and without graphite 9 of the 15 precursors didn't decompose below 650 °C. Most of the processes that grew the metal burn the ligands of Ru, Rh or Ir, and none confirms the model's growth from a chloride, or of a silicide or an aluminide. The model also missed our pass mark on published processes for Co, Cu, Ni, Pt, W and four nitrides, with no silicide or aluminide among them. They were listed beforehand, but the model was then changed after runs on closely related cycles, and a few weren't calculated. In rev-vdW-DF2 it grew the metal in 13 of 15 that did (7 if every adsorbate crowds every other, and 4 in RPBE), though two of those were only a Cu precursor's own decomposition. The count stayed at 13 until more of nitrogen's steps were added, which made it 14, but that came after these results had been seen, so the gain is no test. It grew the metal in just 2 of 12 more that had been set aside as poorer tests. It grew a conducting nitride in 2 of 10 that did, and only from 450 °C. Of 28 that gave an oxide, another nitride or nothing, it wrongly grew the conductor in 11 (4 with that crowding), and nothing in 14. With O₂ or O₃ as the only co-reactant, all 12 processes of Co, Cu, Ni and W really gave oxides, but it gave the metal in 7. It was off by a mean 122 K (23% of the absolute temperature; +89 K with its sign) in 11 lowest reported temperatures of growth, most of all on the nitrides, against 79 K for guessing their median. In 11 temperatures of decomposition, many only bounds and none on Cu or Ni, it was off by 264 K (51%; +264 K), or 135 K (26%; +84 K) with graphite, against 66 K. Those figures count as 650 °C the 2 that didn't grow below that, and the 7 that didn't decompose (1 with graphite)."], "members": [{"member": "Ir(100)", "note": "As the precursor lands, a ligand already lets go of much of its hold on the metal, so its binding includes that, and its first barriers aren't those of the whole molecule. Whether a search finds such a form is partly chance, and can make similar precursors' binding differ by over 2 eV. The precursor's carbon has no sink in the model's main runs, so any that stays shuts the face, and limits the growth by assumption. A lack of deposition by the precursor alone, or a window's upper end, is therefore no sign that it's stable. In the other limit, if its carbon can also become graphite with no barrier, which may be too easy, the precursor alone first goes on depositing at 175 °C in rev-vdW-DF2. Only bare C atoms and chains become graphite, so any other fragments can jam the face, and delay that by over 100 K.", "rev-vdW-DF2": 0.0, "r²SCAN+rVV10": 0.0, "optB88-vdW": 0.0, "RPBE": 0.0}, {"member": "Ir(111)", "note": "The precursor's carbon has no sink in the model's main runs, so any that stays shuts the face, and limits the growth by assumption. A lack of deposition by the precursor alone, or a window's upper end, is therefore no sign that it's stable. In the other limit, if its carbon can also become graphite with no barrier, which may be too easy, the precursor alone first goes on depositing at 150 °C in rev-vdW-DF2. Only bare C atoms and chains become graphite, so any other fragments can jam the face, and delay that by over 100 K.", "rev-vdW-DF2": 0.0, "r²SCAN+rVV10": 0.0, "optB88-vdW": 0.0, "RPBE": 0.0}, {"member": "Ir(211)", "note": "In the model all sites are alike, and each fragment and top has the best place that was found, so on this face every site can act as the step's edge, and the terraces have no paths of their own. The precursor's carbon has no sink in the model's main runs, so any that stays shuts the face, and limits the growth by assumption. A lack of deposition by the precursor alone, or a window's upper end, is therefore no sign that it's stable. In the other limit, if its carbon can also become graphite with no barrier, which may be too easy, the precursor alone first goes on depositing at 200 °C in rev-vdW-DF2. Only bare C atoms and chains become graphite, so any other fragments can jam the face, and delay that by over 100 K.", "rev-vdW-DF2": 0.0, "r²SCAN+rVV10": 0.0, "optB88-vdW": 0.0, "RPBE": 0.0}], "agreement": {"margin": 25.0, "all methods but RPBE": {"on_each_member's_sign": {"agree": 0, "disagree": 0, "too_close_to_tell": 3}, "on_each_pair's_order": {"agree": 0, "disagree": 0, "too_close_to_tell": 3}}, "all methods": {"on_each_member's_sign": {"agree": 0, "disagree": 0, "too_close_to_tell": 3}, "on_each_pair's_order": {"agree": 0, "disagree": 0, "too_close_to_tell": 3}}, "r²SCAN+rVV10 against rev-vdW-DF2": {"on_each_member's_sign": {"agree": 0, "disagree": 0, "too_close_to_tell": 3}, "on_each_pair's_order": {"agree": 0, "disagree": 0, "too_close_to_tell": 3}, "mean_difference": 0.0, "mean_absolute_difference_as_percent_of_the_mean_size": null, "mean_absolute_difference_in_changes_between_members_as_percent_of_their_mean_size": null}, "optB88-vdW against rev-vdW-DF2": {"on_each_member's_sign": {"agree": 0, "disagree": 0, "too_close_to_tell": 3}, "on_each_pair's_order": {"agree": 0, "disagree": 0, "too_close_to_tell": 3}, "mean_difference": 0.0, "mean_absolute_difference_as_percent_of_the_mean_size": null, "mean_absolute_difference_in_changes_between_members_as_percent_of_their_mean_size": null}, "RPBE against rev-vdW-DF2": {"on_each_member's_sign": {"agree": 0, "disagree": 0, "too_close_to_tell": 3}, "on_each_pair's_order": {"agree": 0, "disagree": 0, "too_close_to_tell": 3}, "mean_difference": 0.0, "mean_absolute_difference_as_percent_of_the_mean_size": null, "mean_absolute_difference_in_changes_between_members_as_percent_of_their_mean_size": null}}}]}